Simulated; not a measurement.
{"formula": "Y3Ga2Ge3", "space_group": "I4cm", "property": "plasma frequency and Fermi velocity", "method": {"name": "r²SCAN", "program": "The DFT code and BoltzTraP2 26.3.1", "known_error": "In our tests on 28 metals, its plasma frequencies missed the measured ones by 13% in the median and were mostly too high, most of all in the magnets Fe and FeSn, at 1.7 and 2.6 times the measured."}, "notes": ["BoltzTraP2 interpolated the bands from 163 irreducible k-points. The sums over the Fermi surface are at 300 K, without spin–orbit coupling. The plasma frequency is Drude's, unscreened. All electrons are taken to have one mean free path λ, which isn't calculated. Correlations that make electrons heavier are left out."], "structure": {"cell": {"a": 7.84, "c": 10.999}, "sites": [["Y", "4a", 0, 0, 0], ["Y", "8c", 0.1645, 0.6645, 0.2411], ["Ga", "8c", 0.1376, 0.6376, 0.9303], ["Ge", "4a", 0, 0, 0.2515], ["Ge", "8c", 0.1486, 0.6486, 0.5487]], "relaxed_in": "r²SCAN", "starting_structure": "a guess, made by putting other elements into another crystal's structure, and relaxing or resizing it with learned potentials"}, "values": {"plasma_frequency_eV": 2.86, "rms_fermi_velocity_1e5_m_per_s": 4.08, "resistivity_times_mean_free_path_1e-16_ohm_m2": 26.2, "lowest_plasma_frequency_eV": 2.49, "highest_plasma_frequency_eV": 3.49, "resistivity_times_mean_free_path_along_best_axis_1e-16_ohm_m2": 18.4, "resistivity_times_mean_free_path_along_worst_axis_1e-16_ohm_m2": 33.3}, "ground_state": {"method": "r²SCAN", "program": "dft", "energy_above_hull_meV_per_atom": 3, "magnetic_order": "none"}, "notes_on_the_results": {"notes": ["The plasma frequency is 2.49 eV in the ab plane and 3.49 along c, with a root mean square of 2.86. On their own k-mesh, these sums have 0.40 states per eV and atom at the Fermi level.", "The resistivity times λ is 33.3 × 10⁻¹⁶ Ω m² in the ab plane and 18.4 along c, with a harmonic mean of 26.2."]}, "run_times": {"this_property": ["r²SCAN single point with band energies, 5 runs (16 atoms, 5×5×5 k-mesh): from 8 s (bands at 30 k-points) to 2.1 min (bands at 320 k-points) on 16 vCPUs, summing to 3.9 min.", "BoltzTraP2, band interpolation and Boltzmann transport, 3 runs (16 atoms, 7 bands): from 3 s (30 irreducible k-points) to 4 s (66 irreducible k-points) on 4 vCPUs (AMD EPYC), summing to 10 s.", "Together these used 64 vCPU-minutes."]}}